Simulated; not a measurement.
{"material": "R-3m Ba₃As₂O₈(01-12) on P4₂/mnm ZnF₂(100)", "family": "junctions of semiconductors and insulators", "design": {"substrate": "ZnF2", "film": "Ba3As2O8", "fit": 1}, "method": "One abrupt interface between two stoichiometric slabs in vacuum, at 0 K, with the film strained to the substrate. Indices are on the axes of each space group's standard setting. Each crystal was relaxed beforehand in r²SCAN+rVV10 in VASP. The learned potential PET-MAD ranked its faces and endings, and with D3 chose the arrangement, and but for magnetic metals and some other magnets set the film's thinning and inner displacements and each slab's far face, which DFT holds as they are. r²SCAN+rVV10 in our DFT code (PAW, 480 eV, dipole correction) relaxed up to 6 Å on each side of the interface, and the same atoms of each slab alone, for up to three pairs of endings. The values are those of the pair with the highest work of separation less the cost of its two cuts, which is the potential's less what the bare slabs gain in DFT. Band edges are those of the unstrained bulk crystals in HSE06, plus any spin–orbit shift from r²SCAN in VASP, lined up by the atoms' potentials in each slab's middle, and followed to the interface along any field there.", "check_against_measurements": {"summary": "The valence offsets were compared with published measurements on 103 pairs, whatever face was measured, and the conduction offsets on 40, many of them derived from measured gaps. They were 0.91 and 0.93 eV off (root mean square). Half of the valence offsets were within 0.38 eV, but 19 missed by over 1 eV, and the worst by 3.9 eV. Sorted afterwards, those with a face that is said to be made neutral by a partly filled plane, or with a warning of a field, did no better than predicting no change, and those with a gap of over 6 eV were about 1.2 eV off. The work and the dipole are unchecked. About a fifth of the library was added after this comparison: most of its magnets, ordered alloys and semimetals, every crystal of over 24 atoms, and those with Pr, Nd or a noble gas.", "properties": {"valence offset": {"bar": "missed, with a mean error in a change of 0.92 eV, against a bar of 0.35 and 1.76 for predicting no change", "least_change_taken_as_resolved": "0.95 eV"}, "conduction offset": {"bar": "missed, with a mean error in a change of 0.70 eV, against a bar of 0.35 and 1.42 for predicting no change", "least_change_taken_as_resolved": "0.95 eV"}}}, "warnings": ["Nothing tests whether the two crystals would react, or whether this interface could be grown. Other faces, endings or oxygen contents can give very different values."], "caution": "Some of these results are doubtful; see the notes after them.", "substrate": {"formula": "ZnF2", "space_group": "P4_2/mnm", "lattice_lengths_A": [4.683, 4.683, 3.132], "face": "(100)", "cells_in_the_ending": 1, "outer_planes_before_relaxing": "F, Zn at 0.9 Å, F at 1.8 Å, F at 2.3 Å", "hse06_gap_eV": 6.15, "r2scan_rvv10_gap_without_spin_orbit_coupling_eV": 4.2, "spin_orbit_coupling_included": true, "bare_ionisation_energy_eV": 10.46, "bare_electron_affinity_eV": 4.31}, "film": {"formula": "Ba3As2O8", "space_group": "R-3m", "lattice_lengths_A": [5.752, 5.752, 21.204], "face": "(01-12)", "cells_in_the_ending": 1, "outer_planes_before_relaxing": "BaO, O at 0.5 Å, As at 1.2 Å, BaO₄ at 2.0 Å", "note": "The lattice lengths are the unstrained crystal's, and the bare levels the strained film's.", "hse06_gap_eV": 6.27, "r2scan_rvv10_gap_without_spin_orbit_coupling_eV": 5.1, "spin_orbit_coupling_included": true, "bare_ionisation_energy_eV": 6.89, "bare_electron_affinity_eV": 0.62}, "fit": "1 cell of Ba₃As₂O₈(01-12) on 3 of ZnF₂(100), with [2-1-10] along [01-1], in 44.0 Å² and 124 atoms; the film is strained by +1.8% and −3.8% in the plane and +1.0% along its normal", "values": {"valence_offset_eV": 2.02, "conduction_offset_eV": 2.13, "work_of_separation_J_per_m2": 1.08, "shortest_distance_across_A": 1.91, "interface_dipole_eV": -1.56, "alignment": "staggered (type II), with the lower conduction edge in ZnF₂ and the higher valence edge in Ba₃As₂O₈"}, "standard_errors": {}, "definitions": {"valence_offset_eV": "The film's valence edge less the substrate's.", "conduction_offset_eV": "The film's conduction edge less the substrate's.", "work_of_separation_J_per_m2": "The energy to part the interface into two relaxed slabs, with the film still strained.", "shortest_distance_across_A": "The shortest distance between an atom of the substrate and one of the film.", "interface_dipole_eV": "How far joining raises the film's levels against the substrate's, from where a common vacuum level puts them."}, "search": ["the learned potential PET-MAD, with D3's dispersion, relaxed 32 placings, and has a work of separation of 1.14 J/m² for this one", "ZnF₂ ends, before relaxing and in one cell of its face, in F, Zn at 0.9 Å, F at 1.8 Å, F at 2.3 Å", "Ba₃As₂O₈ ends, before relaxing and in one cell of its face, in BaO, O at 0.5 Å, As at 1.2 Å, BaO₄ at 2.0 Å"], "other_endings": [], "bonding": "shortest distance across 1.91 Å (O–Zn, the film's atom first); contacts within 1.17 times their covalent radii and 0.7 Å of both atoms' shortest: O–Zn 4.5 per nm² at 1.91–1.93 Å, Ba–F 11.4 per nm² at 2.60–3.01 Å", "structure": {"cell_A": [[3.132, 4.683, 0.0], [-6.264, 4.683, 0.0], [0.0, 0.0, 50.4]], "symbols": "F Zn F F Zn F F Zn F F Zn F F Zn F F Zn F F Zn F F Zn F F Zn F F Zn F F Zn F F Zn F F Zn F F Zn F F Zn F F Zn F F Zn F F Zn F F Zn F F Zn F F Zn F F Zn F F Zn F F Zn F O Ba O As O O Ba O O As O Ba O O Ba O As O O Ba O O As O Ba O O Ba O As O O Ba O O As O Ba O O Ba O As O O Ba O O As O Ba O", "substrate_atoms": 72, "positions_from_the_learned_potential_A": [[-3.14, 6.41, 6.67], [-1.57, 6.99, 7.64], [-3.13, 8.05, 8.52], [-1.56, 5.66, 9.13], [-3.13, 4.69, 10.02], [-4.7, 3.75, 10.92], [-3.13, 6.09, 11.46], [-1.57, 7.02, 12.36], [-3.13, 7.95, 13.29], [-1.57, 5.61, 13.78], [-3.13, 4.68, 14.71], [-4.7, 3.76, 15.63], [-3.13, 6.1, 16.12], [-1.57, 7.02, 17.05], [-3.13, 7.95, 17.97], [-1.57, 5.61, 18.46], [-3.13, 4.68, 19.39], [-4.71, 3.75, 20.28], [-3.1, 5.97, 20.91], [-1.6, 7.12, 21.76], [-3.16, 7.83, 22.69], [-1.44, 5.91, 23.46], [-3.09, 4.85, 23.95], [-3.29, 8.72, 25.43], [-0.0, 1.72, 6.67], [-4.7, 6.99, 7.64], [-0.0, 3.37, 8.52], [-4.7, 5.66, 9.13], [0.0, 0.01, 10.02], [1.57, 3.75, 10.92], [-0.0, 1.41, 11.46], [-4.7, 7.02, 12.36], [0.0, 3.26, 13.29], [-4.7, 5.61, 13.78], [0.0, 0.0, 14.71], [1.57, 3.76, 15.63], [0.0, 1.42, 16.12], [-4.7, 7.02, 17.05], [0.0, 3.26, 17.97], [-4.7, 5.61, 18.46], [0.0, 0.0, 19.39], [1.57, 3.77, 20.33], [0.04, 1.42, 20.82], [-4.65, 6.99, 21.74], [0.03, 3.22, 22.66], [-4.82, 5.65, 23.34], [-0.21, 1.1, 24.61], [0.71, 5.56, 25.48], [-0.0, 6.41, 6.67], [-1.57, 2.31, 7.64], [-3.13, 3.37, 8.52], [1.57, 5.66, 9.13], [0.0, 4.69, 10.02], [-1.56, 3.75, 10.92], [-0.0, 6.09, 11.46], [-1.57, 2.34, 12.36], [-3.13, 3.26, 13.29], [1.57, 5.61, 13.78], [0.0, 4.68, 14.71], [-1.57, 3.76, 15.63], [-0.0, 6.1, 16.12], [-1.57, 2.34, 17.05], [-3.13, 3.26, 17.97], [1.57, 5.61, 18.46], [0.0, 4.68, 19.39], [-1.55, 3.72, 20.31], [-0.06, 6.07, 20.91], [-1.58, 2.3, 21.68], [-3.14, 3.41, 22.6], [1.62, 5.62, 23.15], [0.02, 4.55, 24.04], [-1.59, 3.65, 24.71], [0.19, 6.02, 43.73], [-1.91, 4.06, 43.24], [2.67, 4.78, 43.02], [1.19, 5.39, 42.52], [-3.93, 3.82, 41.59], [-2.39, 6.13, 41.69], [-5.07, 6.29, 41.46], [0.27, 4.22, 41.65], [-1.54, 1.97, 41.41], [-1.78, 7.41, 40.77], [-3.05, 8.28, 40.06], [-1.96, 4.04, 39.64], [-0.84, 6.72, 39.52], [0.25, 2.37, 39.07], [1.38, 5.06, 38.95], [-3.8, 5.48, 38.56], [-5.05, 6.36, 37.85], [-0.69, 4.85, 37.14], [-2.25, 2.59, 37.18], [-1.78, 7.43, 37.01], [0.27, 0.64, 36.89], [1.83, 2.9, 36.84], [-1.64, 3.81, 36.18], [-2.92, 4.65, 35.46], [1.31, 5.12, 35.13], [-0.67, 3.17, 34.94], [-2.76, 8.09, 34.53], [-4.74, 6.13, 34.34], [-0.51, 6.61, 34.03], [-1.78, 7.44, 33.3], [-0.56, 1.24, 32.58], [1.01, 3.66, 32.63], [-1.65, 3.82, 32.45], [-2.73, 6.4, 32.34], [-4.3, 3.97, 32.29], [1.62, 4.89, 31.62], [0.35, 5.78, 30.98], [-4.8, 6.18, 30.53], [2.58, 4.21, 30.39], [-2.58, 4.49, 30.01], [-1.46, 7.19, 29.78], [-0.29, 2.99, 29.38], [-1.62, 3.84, 28.75], [-3.6, 7.02, 27.9], [-5.06, 4.74, 28.0], [1.61, 4.86, 27.86], [-2.59, 2.74, 27.93], [-1.06, 5.16, 27.87], [-4.49, 5.94, 26.96], [0.48, 2.05, 26.16], [-1.31, 7.19, 26.1], [-3.45, 5.23, 25.81]], "relaxed_positions_A": [[-3.14, 6.41, 6.67], [-1.57, 6.99, 7.64], [-3.13, 8.05, 8.52], [-1.56, 5.66, 9.13], [-3.13, 4.69, 10.02], [-4.7, 3.75, 10.92], [-3.13, 6.09, 11.46], [-1.57, 7.02, 12.36], [-3.13, 7.95, 13.29], [-1.57, 5.61, 13.78], [-3.13, 4.68, 14.71], [-4.7, 3.76, 15.63], [-3.13, 6.1, 16.12], [-1.57, 7.02, 17.05], [-3.13, 7.95, 17.97], [-1.57, 5.61, 18.46], [-3.13, 4.68, 19.39], [-4.7, 3.73, 20.25], [-3.1, 5.97, 20.89], [-1.6, 7.11, 21.75], [-3.15, 7.87, 22.63], [-1.45, 5.91, 23.43], [-3.09, 4.85, 23.94], [-3.3, 8.69, 25.35], [-0.0, 1.72, 6.67], [-4.7, 6.99, 7.64], [-0.0, 3.37, 8.52], [-4.7, 5.66, 9.13], [0.0, 0.01, 10.02], [1.57, 3.75, 10.92], [-0.0, 1.41, 11.46], [-4.7, 7.02, 12.36], [0.0, 3.26, 13.29], [-4.7, 5.61, 13.78], [0.0, 0.0, 14.71], [1.57, 3.76, 15.63], [0.0, 1.42, 16.12], [-4.7, 7.02, 17.05], [0.0, 3.26, 17.97], [-4.7, 5.61, 18.46], [0.0, 0.0, 19.39], [1.56, 3.75, 20.29], [0.03, 1.43, 20.8], [-4.65, 6.99, 21.73], [0.03, 3.25, 22.62], [-4.82, 5.67, 23.31], [-0.24, 1.09, 24.61], [0.72, 5.56, 25.47], [-0.0, 6.41, 6.67], [-1.57, 2.31, 7.64], [-3.13, 3.37, 8.52], [1.57, 5.66, 9.13], [0.0, 4.69, 10.02], [-1.56, 3.75, 10.92], [-0.0, 6.09, 11.46], [-1.57, 2.34, 12.36], [-3.13, 3.26, 13.29], [1.57, 5.61, 13.78], [0.0, 4.68, 14.71], [-1.57, 3.76, 15.63], [0.0, 6.1, 16.12], [-1.57, 2.34, 17.05], [-3.13, 3.26, 17.97], [1.57, 5.61, 18.46], [0.0, 4.68, 19.39], [-1.56, 3.72, 20.28], [-0.06, 6.08, 20.88], [-1.58, 2.32, 21.69], [-3.15, 3.43, 22.56], [1.6, 5.63, 23.12], [0.02, 4.55, 24.05], [-1.58, 3.63, 24.67], [0.2, 6.0, 43.71], [-1.9, 4.04, 43.21], [2.67, 4.77, 42.99], [1.2, 5.37, 42.5], [-3.92, 3.81, 41.57], [-2.38, 6.11, 41.66], [-5.06, 6.27, 41.44], [0.28, 4.2, 41.63], [-1.53, 1.95, 41.39], [-1.78, 7.4, 40.74], [-3.05, 8.27, 40.03], [-1.95, 4.03, 39.62], [-0.84, 6.7, 39.49], [0.25, 2.35, 39.05], [1.38, 5.05, 38.93], [-3.79, 5.47, 38.53], [-5.04, 6.35, 37.83], [-0.68, 4.83, 37.11], [-2.25, 2.58, 37.16], [-1.77, 7.41, 36.99], [0.28, 0.63, 36.87], [1.83, 2.88, 36.82], [-1.64, 3.8, 36.15], [-2.91, 4.63, 35.44], [1.32, 5.1, 35.11], [-0.67, 3.15, 34.92], [-2.75, 8.07, 34.5], [-4.73, 6.11, 34.32], [-0.5, 6.59, 34.0], [-1.77, 7.42, 33.27], [-0.55, 1.22, 32.56], [1.02, 3.65, 32.6], [-1.64, 3.8, 32.43], [-2.72, 6.38, 32.32], [-4.3, 3.96, 32.27], [1.63, 4.87, 31.6], [0.37, 5.76, 30.93], [-4.8, 6.17, 30.54], [2.59, 4.19, 30.37], [-2.59, 4.49, 29.98], [-1.46, 7.18, 29.79], [-0.3, 2.99, 29.34], [-1.63, 3.84, 28.72], [-3.61, 7.02, 27.86], [-5.07, 4.73, 27.95], [1.59, 4.86, 27.89], [-2.6, 2.73, 27.91], [-1.08, 5.15, 27.84], [-4.5, 5.94, 26.93], [0.48, 2.05, 26.13], [-1.33, 7.18, 26.11], [-3.46, 5.22, 25.78]], "largest_force_eV_per_A": 0.029}, "notes_on_the_results": {"known_limit": "The crystals have begun to react or mix, which the values include, where atoms have lost at least half of their shortest bonds to their own crystal and are bonded to the other: 1 F of ZnF₂ (from Zn to Ba). Our DFT code often warns that a k-mesh, which is shifted off Γ, lacks the crystal's symmetry. For 107 bulk crystals with that warning, the HSE06 gaps were within 0.1 eV of VASP's. Its effect on the slabs is untested.", "warnings": ["The joined cell has rearranged, moving an atom of F in ZnF₂ by 2.0 Å, and another search could end elsewhere."]}, "run_times": ["structure search with the learned potential PET-MAD and D3 (124 atoms): 361 s on 16 vCPUs (AMD EPYC).", "r²SCAN+rVV10 potentials and edges of a bulk crystal in our DFT code, 2 runs (6 to 13 atoms): 5 to 8 s each on 16 vCPUs (AMD EPYC).", "HSE06 band edges of a bulk crystal in our DFT code, 2 runs (6 to 13 atoms): 7 to 15 s each on 16 vCPUs (AMD EPYC).", "r²SCAN+rVV10 relaxation of a slab in our DFT code, 3 runs (52 to 124 atoms): 55 to 448 s each on 16 vCPUs (AMD EPYC, Intel Xeon).", "r²SCAN+rVV10 single point of a slab in our DFT code, 3 runs (52 to 124 atoms): 25 to 160 s each on 16 vCPUs (AMD EPYC, Intel Xeon)."]}